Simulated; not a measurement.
{"series": "The dislocations of ZnTe, each in its lowest form found", "what_changes": "the dislocation", "about": "These values are gathered from the members' own records, and the series may have further members that aren't given here. A pair of members is compared in the methods that have both. The methods disagree on it if two put it in opposite orders, each by more than any stated margin, and it's otherwise too close to tell if one is within that margin. Signs are counted likewise. A percentage is null where the mean size is within the margin. Agreement between methods doesn't show that they're right.", "quantities": [{"quantity": "the excess energy in that array, in eV for each Å of line", "methods_and_checks": ["Plane-wave PAW DFT, on periodic arrays of dislocations 1 to 4 nm apart. r²SCAN relaxed the structures, and the other methods are single points. This kind of calculation missed its check against measurements. Only 4 of 11 HSE06 level depths were within a factor of 1.5 (median error 61%), and those of partials in CdTe, ZnSe and GaN, which charge each other in these cells, were 680–850% too deep. r²SCAN matched 9 of 11 imaged forms, no better than guessing, missing AlN's edge and GaN's mixed core. Two spacings in CdTe were 1% and 11% too wide. Energies and bond lengths are unchecked."], "members": [{"member": "30° Shockley partial", "r²SCAN": 0.282, "HSE06": 0.272, "dielectric-dependent r²SCAN hybrid": 0.288}, {"member": "90° Shockley partial", "note": "In r²SCAN this cell has little or no gap, so its energy and structure may depend on the few k-points along the line, and a hybrid's gap or moments there can be false. The DFT code warned of unstable_filling in the dielectric-dependent r²SCAN hybrid.", "r²SCAN": 0.433, "HSE06": 0.449, "dielectric-dependent r²SCAN hybrid": 0.456}, {"member": "perfect screw dislocation", "r²SCAN": 0.52, "HSE06": 0.5, "dielectric-dependent r²SCAN hybrid": 0.531}, {"member": "Frank partial of interstitial type", "r²SCAN": 0.773, "HSE06": 0.769, "dielectric-dependent r²SCAN hybrid": 0.799}, {"member": "Frank partial of vacancy type", "note": "A core is split or spread over 14 Å, so its parts lie nearer to the other dislocation than its middle does, and its energy depends on this cell more than a compact one's.", "r²SCAN": 0.721, "HSE06": 0.712, "dielectric-dependent r²SCAN hybrid": 0.744}, {"member": "perfect 60° dislocation", "note": "A core is split or spread over 8 Å, so its parts lie nearer to the other dislocation than its middle does, and its energy depends on this cell more than a compact one's. ", "r²SCAN": 0.705, "HSE06": 0.688, "dielectric-dependent r²SCAN hybrid": 0.72}, {"member": "Lomer edge dislocation", "note": "So whatever happens over about 5 Å from a core may owe more to the cell than to a lone dislocation. A harder search, from another seed, found a form whose core energy in r²SCAN is 0.015 eV/Å (4%) below the lowest here.", "r²SCAN": 0.893, "HSE06": 0.873, "dielectric-dependent r²SCAN hybrid": 0.919}], "agreement": {"margin": 0.005, "all methods": {"on_each_member's_sign": {"agree": 7, "disagree": 0}, "on_each_pair's_order": {"agree": 21, "disagree": 0}}, "HSE06 against r²SCAN": {"on_each_member's_sign": {"agree": 7, "disagree": 0}, "on_each_pair's_order": {"agree": 21, "disagree": 0}, "mean_difference": -0.00914, "mean_absolute_difference_as_percent_of_the_mean_size": 2.2, "mean_absolute_difference_in_changes_between_members_as_percent_of_their_mean_size": 5.5}, "dielectric-dependent r²SCAN hybrid against r²SCAN": {"on_each_member's_sign": {"agree": 7, "disagree": 0}, "on_each_pair's_order": {"agree": 21, "disagree": 0}, "mean_difference": 0.0186, "mean_absolute_difference_as_percent_of_the_mean_size": 3.0, "mean_absolute_difference_in_changes_between_members_as_percent_of_their_mean_size": 3.6}}}, {"quantity": "how far the array's Kohn–Sham gap lies below the crystal's, in eV", "methods_and_checks": ["Plane-wave PAW DFT, on periodic arrays of dislocations 1 to 4 nm apart. r²SCAN relaxed the structures, and the other methods are single points. This kind of calculation missed its check against measurements. Only 4 of 11 HSE06 level depths were within a factor of 1.5 (median error 61%), and those of partials in CdTe, ZnSe and GaN, which charge each other in these cells, were 680–850% too deep. r²SCAN matched 9 of 11 imaged forms, no better than guessing, missing AlN's edge and GaN's mixed core. Two spacings in CdTe were 1% and 11% too wide. Energies and bond lengths are unchecked."], "members": [{"member": "30° Shockley partial", "r²SCAN": 0.6, "HSE06": 0.66, "dielectric-dependent r²SCAN hybrid": 0.74}, {"member": "90° Shockley partial", "note": "In r²SCAN this cell has little or no gap, so its energy and structure may depend on the few k-points along the line, and a hybrid's gap or moments there can be false. The DFT code warned of unstable_filling in the dielectric-dependent r²SCAN hybrid.", "r²SCAN": 1.8, "HSE06": 2.24, "dielectric-dependent r²SCAN hybrid": 2.5}, {"member": "perfect screw dislocation", "r²SCAN": 0.24, "HSE06": 0.26, "dielectric-dependent r²SCAN hybrid": 0.27}, {"member": "Frank partial of interstitial type", "r²SCAN": 0.91, "HSE06": 0.93, "dielectric-dependent r²SCAN hybrid": 1.02}, {"member": "Frank partial of vacancy type", "note": "A core is split or spread over 14 Å, so its parts lie nearer to the other dislocation than its middle does, and its energy depends on this cell more than a compact one's.", "r²SCAN": 1.36, "HSE06": 1.45, "dielectric-dependent r²SCAN hybrid": 1.56}, {"member": "perfect 60° dislocation", "note": "A core is split or spread over 8 Å, so its parts lie nearer to the other dislocation than its middle does, and its energy depends on this cell more than a compact one's. ", "r²SCAN": 0.75, "HSE06": 0.78, "dielectric-dependent r²SCAN hybrid": 0.82}, {"member": "Lomer edge dislocation", "note": "So whatever happens over about 5 Å from a core may owe more to the cell than to a lone dislocation. A harder search, from another seed, found a form whose core energy in r²SCAN is 0.015 eV/Å (4%) below the lowest here.", "r²SCAN": 1.63, "HSE06": 1.74, "dielectric-dependent r²SCAN hybrid": 1.84}], "agreement": {"margin": 0.03, "all methods": {"on_each_member's_sign": {"agree": 7, "disagree": 0}, "on_each_pair's_order": {"agree": 21, "disagree": 0}}, "HSE06 against r²SCAN": {"on_each_member's_sign": {"agree": 7, "disagree": 0}, "on_each_pair's_order": {"agree": 21, "disagree": 0}, "mean_difference": 0.11, "mean_absolute_difference_as_percent_of_the_mean_size": 10.6, "mean_absolute_difference_in_changes_between_members_as_percent_of_their_mean_size": 20.4}, "dielectric-dependent r²SCAN hybrid against r²SCAN": {"on_each_member's_sign": {"agree": 7, "disagree": 0}, "on_each_pair's_order": {"agree": 21, "disagree": 0}, "mean_difference": 0.209, "mean_absolute_difference_as_percent_of_the_mean_size": 20.0, "mean_absolute_difference_in_changes_between_members_as_percent_of_their_mean_size": 32.4}}}]}